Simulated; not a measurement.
{"material": "R-3m YOF(0001) on Pnma Ca₂Si(100)", "family": "junctions of semiconductors and insulators", "design": {"substrate": "Ca2Si", "film": "YOF", "fit": 1}, "method": "One abrupt interface between two stoichiometric slabs in vacuum, at 0 K, with the film strained to the substrate. Indices are on the axes of each space group's standard setting. Each crystal was relaxed beforehand in r²SCAN+rVV10 in VASP. The learned potential PET-MAD ranked its faces and endings, and with D3 chose the arrangement, and but for magnetic metals and some other magnets set the film's thinning and inner displacements and each slab's far face, which DFT holds as they are. r²SCAN+rVV10 in our DFT code (PAW, 480 eV, dipole correction) relaxed up to 6 Å on each side of the interface, and the same atoms of each slab alone, for up to three pairs of endings. The values are those of the pair with the highest work of separation less the cost of its two cuts, which is the potential's less what the bare slabs gain in DFT. Band edges are those of the unstrained bulk crystals in HSE06, plus any spin–orbit shift from r²SCAN in VASP, lined up by the atoms' potentials in each slab's middle, and followed to the interface along any field there.", "check_against_measurements": {"summary": "The valence offsets were compared with published measurements on 103 pairs, whatever face was measured, and the conduction offsets on 40, many of them derived from measured gaps. They were 0.91 and 0.93 eV off (root mean square). Half of the valence offsets were within 0.38 eV, but 19 missed by over 1 eV, and the worst by 3.9 eV. Sorted afterwards, those with a face that is said to be made neutral by a partly filled plane, or with a warning of a field, did no better than predicting no change, and those with a gap of over 6 eV were about 1.2 eV off. The work and the dipole are unchecked. About a fifth of the library was added after this comparison: most of its magnets, ordered alloys and semimetals, every crystal of over 24 atoms, and those with Pr, Nd or a noble gas.", "properties": {"valence offset": {"bar": "missed, with a mean error in a change of 0.92 eV, against a bar of 0.35 and 1.76 for predicting no change", "least_change_taken_as_resolved": "0.95 eV"}, "conduction offset": {"bar": "missed, with a mean error in a change of 0.70 eV, against a bar of 0.35 and 1.42 for predicting no change", "least_change_taken_as_resolved": "0.95 eV"}}}, "known_limit": "Our DFT code often warns that a k-mesh, which is shifted off Γ, lacks the crystal's symmetry. For 107 bulk crystals with that warning, the HSE06 gaps were within 0.1 eV of VASP's. Its effect on the slabs is untested.", "warnings": ["Nothing tests how far the two crystals would react in time, or whether this interface could be grown. Other faces, endings or oxygen contents can give very different values."], "caution": "Some of these results are doubtful; see the notes after them.", "substrate": {"formula": "Ca2Si", "space_group": "Pnma", "lattice_lengths_A": [7.59, 4.809, 8.998], "face": "(100)", "cells_in_the_ending": 1, "outer_planes_before_relaxing": "Ca, Ca at 1.0 Å, Si₂ at 1.8 Å, Ca at 2.5 Å (the cut goes through a plane of Ca₂, and leaves it partly filled, with Ca)", "on_the_relaxed_bare_face": "each element's outermost atom lies at a depth of 0.0 Å for Ca and 1.1 Å for Si", "hse06_gap_eV": 0.68, "r2scan_rvv10_gap_without_spin_orbit_coupling_eV": 0.5, "spin_orbit_coupling_included": false, "bare_ionisation_energy_eV": 2.45, "bare_electron_affinity_eV": 1.78}, "film": {"formula": "YOF", "space_group": "R-3m", "lattice_lengths_A": [3.786, 3.786, 18.832], "face": "(0001)", "cells_in_the_ending": 1, "outer_planes_before_relaxing": "F, Y at 1.0 Å, O at 1.6 Å", "on_the_relaxed_bare_face": "each element's outermost atom lies at a depth of 0.0 Å for F, 1.1 Å for Y and 1.6 Å for O", "note": "The lattice lengths are the unstrained crystal's, and the bare levels the strained film's.", "hse06_gap_eV": 6.66, "r2scan_rvv10_gap_without_spin_orbit_coupling_eV": 5.47, "spin_orbit_coupling_included": true, "bare_ionisation_energy_eV": 7.6, "bare_electron_affinity_eV": 0.94}, "fit": "7 cells of YOF(0001) on 2 of Ca₂Si(100), with [5-4-10] along [010], in 86.5 Å² and 198 atoms; the film is strained by +3.7% and −4.0% in the plane and +0.4% along its normal", "values": {"valence_offset_eV": -5.91, "conduction_offset_eV": 0.07, "work_of_separation_J_per_m2": 0.45, "shortest_distance_across_A": 2.28, "interface_dipole_eV": -0.77, "alignment": "between types I and II, as the two conduction edges are nearly level"}, "standard_errors": {}, "definitions": {"valence_offset_eV": "The film's valence edge less the substrate's.", "conduction_offset_eV": "The film's conduction edge less the substrate's.", "work_of_separation_J_per_m2": "The energy to part the interface into two relaxed slabs, with the film still strained.", "shortest_distance_across_A": "The shortest distance between an atom of the substrate and one of the film.", "interface_dipole_eV": "How far joining raises the film's levels against the substrate's, from where a common vacuum level puts them."}, "search": ["the learned potential PET-MAD, with D3's dispersion, relaxed 32 placings, and has a work of separation of 0.93 J/m² for this one", "Ca₂Si ends, before relaxing and in one cell of its face, in Ca, Ca at 1.0 Å, Si₂ at 1.8 Å, Ca at 2.5 Å (the cut goes through a plane of Ca₂, and leaves it partly filled, with Ca)", "YOF ends, before relaxing and in one cell of its face, in F, Y at 1.0 Å, O at 1.6 Å"], "other_endings": [], "bonding": "shortest distance across 2.28 Å (F–Ca, the film's atom first); contacts within 1.17 times their covalent radii and 0.7 Å of both atoms' shortest: F–Ca 6.9 per nm² at 2.28–2.68 Å", "structure": {"cell_A": [[-9.618, 0.0, 0.0], [-4.809, -8.998, 0.0], [0.0, 0.0, 56.0]], "symbols": "Ca Ca Si Si Ca Ca Ca Ca Si Si Ca Ca Ca Ca Si Si Ca Ca Ca Ca Si Si Ca Ca Ca Ca Si Si Ca Ca Ca Ca Si Si Ca Ca Ca Ca Si Si Ca Ca Ca Ca Si Si Ca Ca Ca Ca Si Si Ca Ca Ca Ca Si Si Ca Ca Ca Ca Si Si Ca Ca Ca Ca Si Si Ca Ca F Y O O Y F F Y O O Y F F Y O O Y F F Y O O Y F F Y O O Y F F Y O O Y F F Y O O Y F F Y O O Y F F Y O O Y F F Y O O Y F F Y O O Y F F Y O O Y F F Y O O Y F F Y O O Y F F Y O O Y F F Y O O Y F F Y O O Y F F Y O O Y F F Y O O Y F F Y O O Y F F Y O O Y F", "substrate_atoms": 72, "positions_from_the_learned_potential_A": [[-8.42, -1.7, 7.24], [-8.42, -5.35, 7.71], [-6.01, -3.45, 8.35], [-8.42, -8.05, 8.77], [-6.01, -0.53, 9.4], [-6.01, -6.1, 10.29], [-8.41, -2.88, 10.65], [-8.42, -8.32, 11.73], [-6.01, -0.94, 12.39], [-8.42, -5.44, 12.44], [-6.01, -3.82, 13.14], [-6.01, -7.39, 14.17], [-8.42, -1.61, 14.46], [-8.42, -5.18, 15.48], [-6.01, -3.56, 16.19], [-8.42, -8.06, 16.23], [-6.01, -0.68, 16.93], [-6.01, -6.11, 17.96], [-8.42, -2.89, 18.25], [-8.42, -8.32, 19.28], [-6.01, -0.94, 19.98], [-8.42, -5.44, 20.03], [-6.01, -3.82, 20.73], [-6.01, -7.39, 21.76], [-8.42, -1.61, 22.05], [-8.42, -5.18, 23.07], [-6.01, -3.56, 23.78], [-8.42, -8.06, 23.73], [-6.03, -0.67, 24.45], [-6.02, -6.04, 25.55], [-8.45, -2.9, 26.07], [-8.46, -8.43, 26.83], [-6.05, -0.94, 27.36], [-8.33, -5.5, 27.91], [-5.95, -3.63, 28.57], [-6.01, -7.28, 28.85], [-3.61, -1.7, 7.24], [-3.61, -5.35, 7.71], [-10.82, -3.45, 8.35], [-13.23, -8.05, 8.77], [-1.2, -0.53, 9.4], [-10.82, -6.1, 10.29], [-3.6, -2.88, 10.65], [-13.23, -8.32, 11.73], [-1.2, -0.94, 12.39], [-3.61, -5.44, 12.44], [-10.82, -3.82, 13.14], [-10.82, -7.39, 14.17], [-3.61, -1.61, 14.46], [-3.61, -5.18, 15.48], [-10.82, -3.56, 16.19], [-13.22, -8.06, 16.23], [-1.2, -0.68, 16.93], [-10.82, -6.11, 17.96], [-3.61, -2.89, 18.25], [-13.22, -8.32, 19.28], [-1.2, -0.94, 19.98], [-3.61, -5.44, 20.03], [-10.82, -3.82, 20.73], [-10.82, -7.39, 21.76], [-3.61, -1.61, 22.05], [-3.61, -5.18, 23.07], [-10.82, -3.56, 23.78], [-13.25, -8.07, 23.68], [-1.2, -0.67, 24.5], [-10.79, -5.99, 25.67], [-3.61, -2.89, 25.91], [-13.2, -8.41, 26.72], [-1.19, -0.92, 27.46], [-3.62, -5.47, 27.6], [-11.01, -3.54, 28.82], [-10.92, -7.08, 29.17], [-0.84, -1.08, 48.76], [-6.38, -7.88, 47.68], [-2.9, -0.63, 47.1], [-6.42, -7.86, 45.42], [-7.07, -5.74, 44.86], [-0.9, -1.0, 43.78], [-13.99, -8.27, 42.44], [-0.93, -0.99, 41.38], [-6.39, -7.86, 40.81], [-0.94, -0.98, 39.1], [-6.4, -7.86, 38.54], [-2.96, -0.57, 37.48], [-6.47, -7.84, 36.08], [-7.18, -5.64, 35.08], [-0.96, -1.02, 34.43], [-4.49, -8.24, 32.81], [-0.94, -1.01, 32.2], [-6.43, -7.71, 31.02], [-4.96, -6.22, 48.76], [-5.69, -4.02, 47.68], [-7.02, -5.77, 47.1], [-5.73, -4.0, 45.42], [-6.38, -1.89, 44.86], [-5.02, -6.14, 43.78], [-3.69, -4.41, 42.44], [-5.05, -6.13, 41.38], [-5.7, -4.01, 40.81], [-5.06, -6.12, 39.1], [-5.72, -4.0, 38.54], [-7.08, -5.72, 37.48], [-5.8, -3.95, 36.08], [-6.44, -1.79, 35.1], [-5.11, -6.12, 34.49], [-3.83, -4.4, 32.78], [-5.1, -6.16, 32.32], [-5.82, -3.67, 30.88], [-11.83, -8.79, 48.76], [-12.56, -6.59, 47.68], [-13.89, -8.34, 47.1], [-12.6, -6.58, 45.42], [-3.63, -4.46, 44.86], [-11.89, -8.72, 43.78], [-10.56, -6.98, 42.44], [-11.92, -8.7, 41.38], [-12.57, -6.58, 40.81], [-11.93, -8.69, 39.1], [-12.59, -6.57, 38.54], [-13.95, -8.29, 37.48], [-12.67, -6.54, 36.07], [-3.74, -4.38, 35.15], [-11.94, -8.67, 34.5], [-10.59, -6.87, 32.83], [-11.98, -8.65, 32.3], [-12.69, -6.66, 31.12], [-11.14, -4.93, 48.76], [-2.26, -2.74, 47.68], [-3.59, -4.48, 47.1], [-2.3, -2.72, 45.42], [-2.94, -0.6, 44.86], [-11.2, -4.86, 43.78], [-9.87, -3.13, 42.44], [-11.24, -4.84, 41.38], [-2.27, -2.72, 40.81], [-11.25, -4.84, 39.1], [-2.28, -2.72, 38.54], [-3.65, -4.43, 37.48], [-2.34, -2.66, 36.1], [-3.02, -0.54, 35.1], [-11.28, -4.8, 34.56], [-9.93, -3.15, 32.7], [-11.35, -4.83, 32.34], [-2.38, -2.73, 30.97], [-8.4, -7.51, 48.76], [-9.13, -5.31, 47.68], [-10.46, -7.05, 47.1], [-9.17, -5.29, 45.42], [-9.81, -3.17, 44.86], [-8.46, -7.43, 43.78], [-7.12, -5.7, 42.44], [-8.49, -7.41, 41.38], [-9.14, -5.29, 40.81], [-8.5, -7.41, 39.1], [-9.15, -5.29, 38.54], [-10.52, -7.0, 37.48], [-9.21, -5.24, 36.07], [-9.9, -3.1, 35.09], [-8.46, -7.4, 34.46], [-7.26, -5.59, 32.61], [-8.53, -7.42, 32.25], [-10.42, -5.14, 30.36], [-7.71, -3.65, 48.76], [-8.44, -1.45, 47.68], [-9.77, -3.2, 47.1], [-8.48, -1.43, 45.42], [-13.94, -8.31, 44.86], [-7.77, -3.57, 43.78], [-6.43, -1.84, 42.44], [-7.8, -3.56, 41.38], [-8.45, -1.44, 40.81], [-7.81, -3.55, 39.1], [-8.46, -1.43, 38.54], [-9.83, -3.14, 37.48], [-8.54, -1.39, 36.07], [-4.43, -8.27, 35.11], [-7.79, -3.5, 34.44], [-6.41, -1.72, 32.75], [-7.78, -3.4, 32.23], [-8.52, -1.35, 31.19], [-4.27, -2.36, 48.76], [-5.01, -0.16, 47.68], [-6.33, -1.91, 47.1], [-5.04, -0.15, 45.42], [-10.5, -7.03, 44.86], [-4.33, -2.29, 43.78], [-3.0, -0.56, 42.44], [-4.37, -2.27, 41.38], [-5.02, -0.15, 40.81], [-4.38, -2.27, 39.1], [-5.03, -0.14, 38.54], [-6.4, -1.86, 37.48], [-5.08, -0.1, 36.07], [-10.58, -6.94, 35.11], [-4.35, -2.27, 34.49], [-3.09, -0.52, 32.65], [-4.35, -2.3, 32.28], [-10.11, -8.5, 30.85]], "relaxed_positions_A": [[-8.42, -1.7, 7.24], [-8.42, -5.35, 7.71], [-6.01, -3.45, 8.35], [-8.42, -8.05, 8.77], [-6.01, -0.53, 9.4], [-6.01, -6.1, 10.29], [-8.41, -2.88, 10.65], [-8.42, -8.32, 11.73], [-6.01, -0.94, 12.39], [-8.42, -5.44, 12.44], [-6.01, -3.82, 13.14], [-6.01, -7.39, 14.17], [-8.42, -1.61, 14.46], [-8.42, -5.18, 15.48], [-6.01, -3.56, 16.19], [-8.42, -8.06, 16.23], [-6.01, -0.68, 16.93], [-6.01, -6.11, 17.96], [-8.42, -2.89, 18.25], [-8.42, -8.32, 19.28], [-6.01, -0.94, 19.98], [-8.42, -5.44, 20.03], [-6.01, -3.82, 20.73], [-6.01, -7.39, 21.76], [-8.42, -1.61, 22.05], [-8.42, -5.18, 23.07], [-6.01, -3.56, 23.78], [-8.42, -8.04, 23.82], [-6.04, -0.71, 24.52], [-6.0, -6.12, 25.49], [-8.45, -2.95, 26.05], [-8.47, -8.5, 26.84], [-6.04, -1.01, 27.51], [-8.37, -5.57, 27.83], [-5.97, -3.73, 28.57], [-6.1, -7.31, 28.81], [-3.61, -1.7, 7.24], [-3.61, -5.35, 7.71], [-10.82, -3.45, 8.35], [-13.23, -8.05, 8.77], [-1.2, -0.53, 9.4], [-10.82, -6.1, 10.29], [-3.6, -2.88, 10.65], [-13.23, -8.32, 11.73], [-1.2, -0.94, 12.39], [-3.61, -5.44, 12.44], [-10.82, -3.82, 13.14], [-10.82, -7.39, 14.17], [-3.61, -1.61, 14.46], [-3.61, -5.18, 15.48], [-10.82, -3.56, 16.19], [-13.22, -8.06, 16.23], [-1.2, -0.68, 16.93], [-10.82, -6.11, 17.96], [-3.61, -2.89, 18.25], [-13.22, -8.32, 19.28], [-1.2, -0.94, 19.98], [-3.61, -5.44, 20.03], [-10.82, -3.82, 20.73], [-10.82, -7.39, 21.76], [-3.61, -1.61, 22.05], [-3.61, -5.18, 23.07], [-10.82, -3.56, 23.78], [-13.23, -8.03, 23.82], [-1.2, -0.7, 24.54], [-10.85, -6.09, 25.56], [-3.64, -2.95, 25.95], [-13.2, -8.49, 26.87], [-1.22, -0.99, 27.5], [-3.68, -5.57, 27.79], [-10.98, -3.64, 28.69], [-10.81, -7.11, 29.05], [-0.78, -1.06, 48.65], [-6.32, -7.85, 47.57], [-2.84, -0.6, 46.99], [-6.36, -7.84, 45.31], [-7.01, -5.72, 44.75], [-0.84, -0.98, 43.67], [-13.93, -8.25, 42.33], [-0.87, -0.96, 41.27], [-6.33, -7.84, 40.7], [-0.89, -0.96, 38.99], [-6.35, -7.83, 38.43], [-2.9, -0.55, 37.37], [-6.41, -7.82, 36.02], [-7.13, -5.6, 34.92], [-0.92, -0.98, 34.33], [-4.47, -8.19, 32.72], [-0.93, -0.97, 32.04], [-6.42, -7.7, 31.03], [-4.9, -6.2, 48.65], [-5.64, -4.0, 47.57], [-6.96, -5.75, 46.99], [-5.67, -3.98, 45.31], [-6.32, -1.86, 44.75], [-4.96, -6.12, 43.67], [-3.63, -4.39, 42.33], [-5.0, -6.1, 41.27], [-5.65, -3.98, 40.7], [-5.01, -6.1, 38.99], [-5.66, -3.98, 38.43], [-7.03, -5.69, 37.37], [-5.75, -3.93, 36.03], [-6.4, -1.74, 34.96], [-5.06, -6.09, 34.39], [-3.81, -4.33, 32.72], [-5.06, -6.09, 32.13], [-5.79, -3.72, 30.93], [-11.77, -8.77, 48.65], [-12.51, -6.57, 47.57], [-13.83, -8.32, 46.99], [-12.54, -6.55, 45.31], [-3.57, -4.43, 44.75], [-11.83, -8.69, 43.67], [-10.5, -6.96, 42.33], [-11.87, -8.68, 41.27], [-12.52, -6.55, 40.7], [-11.88, -8.67, 38.99], [-12.53, -6.55, 38.43], [-13.9, -8.26, 37.37], [-12.63, -6.52, 36.02], [-3.72, -4.34, 35.0], [-11.9, -8.63, 34.4], [-10.52, -6.81, 32.8], [-11.95, -8.61, 32.17], [-12.59, -6.59, 31.23], [-11.09, -4.91, 48.65], [-2.2, -2.71, 47.57], [-3.53, -4.46, 46.99], [-2.24, -2.7, 45.31], [-2.89, -0.58, 44.75], [-11.15, -4.84, 43.67], [-9.81, -3.11, 42.33], [-11.18, -4.82, 41.27], [-2.21, -2.7, 40.7], [-11.19, -4.82, 38.99], [-2.22, -2.69, 38.43], [-3.59, -4.41, 37.37], [-2.29, -2.62, 36.04], [-2.98, -0.5, 34.94], [-11.25, -4.77, 34.49], [-9.88, -3.12, 32.67], [-11.33, -4.79, 32.23], [-2.31, -2.73, 31.04], [-8.34, -7.48, 48.65], [-9.07, -5.28, 47.57], [-10.4, -7.03, 46.99], [-9.11, -5.27, 45.31], [-9.76, -3.15, 44.75], [-8.4, -7.41, 43.67], [-7.06, -5.68, 42.33], [-8.43, -7.39, 41.27], [-9.08, -5.27, 40.7], [-8.44, -7.39, 38.99], [-9.09, -5.26, 38.43], [-10.46, -6.98, 37.37], [-9.15, -5.21, 36.0], [-9.86, -3.05, 34.95], [-8.41, -7.38, 34.39], [-7.22, -5.54, 32.62], [-8.49, -7.37, 32.13], [-10.4, -5.16, 30.33], [-7.65, -3.63, 48.65], [-8.38, -1.43, 47.57], [-9.71, -3.17, 46.99], [-8.42, -1.41, 45.31], [-13.88, -8.29, 44.75], [-7.71, -3.55, 43.67], [-6.38, -1.82, 42.33], [-7.74, -3.53, 41.27], [-8.4, -1.41, 40.7], [-7.76, -3.53, 38.99], [-8.41, -1.41, 38.43], [-9.77, -3.12, 37.37], [-8.49, -1.36, 36.01], [-4.4, -8.22, 34.95], [-7.74, -3.46, 34.37], [-6.37, -1.69, 32.7], [-7.75, -3.37, 32.12], [-8.47, -1.31, 31.22], [-4.22, -2.34, 48.65], [-4.95, -0.14, 47.57], [-6.28, -1.89, 46.99], [-4.99, -0.13, 45.31], [-10.44, -7.0, 44.75], [-4.28, -2.27, 43.67], [-2.94, -0.54, 42.33], [-4.31, -2.25, 41.27], [-4.96, -0.13, 40.7], [-4.32, -2.24, 38.99], [-4.97, -0.12, 38.43], [-6.34, -1.84, 37.37], [-5.04, -0.07, 36.01], [-10.54, -6.9, 34.99], [-4.31, -2.23, 34.39], [-3.07, -0.48, 32.6], [-4.33, -2.26, 32.09], [-10.06, -8.46, 30.87]], "largest_force_eV_per_A": 0.129}, "notes_on_the_results": {"warnings": ["Ca₂Si's bare levels, and so the dipole, are those of its partly filled plane, and may be far from a real surface's. So may the line-up, where the crystals hardly bond.", "The joined cell has rearranged, moving an atom of F in YOF by 1.5 Å, and another search could end elsewhere.", "The crystals have begun to react or mix, and the values include that. These atoms have lost at least half of their shortest bonds to their own crystal, and are bonded to the other: 1 F of YOF (from Y to Ca)."]}, "run_times": ["structure search with the learned potential PET-MAD and D3 (198 atoms): 413 s on 16 vCPUs (AMD EPYC).", "r²SCAN+rVV10 potentials and edges of a bulk crystal in our DFT code, 2 runs (6 to 12 atoms): 7 to 11 s each on 16 vCPUs (AMD EPYC).", "HSE06 band edges of a bulk crystal in our DFT code, 2 runs (6 to 12 atoms): 9 to 19 s each on 16 vCPUs (AMD EPYC, Intel Xeon).", "r²SCAN+rVV10 relaxation of a slab in our DFT code, 3 runs (72 to 198 atoms): 96 to 1,027 s each on 16 vCPUs (AMD EPYC).", "r²SCAN+rVV10 single point of a slab in our DFT code (198 atoms): 279 s on 60 vCPUs (Intel Xeon).", "r²SCAN+rVV10 single point of a slab in our DFT code, 2 runs (72 to 126 atoms): 86 to 131 s each on 16 vCPUs (AMD EPYC)."]}